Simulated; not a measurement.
{"formula": "Y2NiRh3", "space_group": "R-3m", "property": "plasma frequency and Fermi velocity", "method": {"name": "r²SCAN", "program": "The DFT code and BoltzTraP2 26.3.1", "known_error": "In our tests on 28 metals, its plasma frequencies missed the measured ones by 13% in the median and were mostly too high, most of all in the magnets Fe and FeSn, at 1.7 and 2.6 times the measured."}, "notes": ["BoltzTraP2 interpolated the bands from 580 irreducible k-points. The sums over the Fermi surface are at 300 K, without spin–orbit coupling. The plasma frequency is Drude's, unscreened. All electrons are taken to have one mean free path λ, which isn't calculated. Correlations that make electrons heavier are left out."], "structure": {"cell": {"a": 5.347, "c": 12.296}, "sites": [["Y", "6c", 0, 0, 0.3725], ["Ni", "3a", 0, 0, 0], ["Rh", "9d", 0.5, 0, 0.5]], "relaxed_in": "r²SCAN", "starting_structure": "a guess, made by putting other elements into another crystal's structure, and relaxing or resizing it with learned potentials"}, "values": {"plasma_frequency_eV": 3.42, "rms_fermi_velocity_1e5_m_per_s": 3.44, "resistivity_times_mean_free_path_1e-16_ohm_m2": 15.7, "lowest_plasma_frequency_eV": 3.4, "highest_plasma_frequency_eV": 3.44, "resistivity_times_mean_free_path_along_best_axis_1e-16_ohm_m2": 15.3, "resistivity_times_mean_free_path_along_worst_axis_1e-16_ohm_m2": 15.9}, "ground_state": {"method": "r²SCAN", "program": "dft", "energy_above_hull_meV_per_atom": 3, "magnetic_order": "none"}, "notes_on_the_results": {"notes": ["The plasma frequency is 3.40 eV in the ab plane and 3.44 along c, with a root mean square of 3.42. On their own k-mesh, these sums have 0.64 states per eV and atom at the Fermi level.", "The resistivity times λ is 15.9 × 10⁻¹⁶ Ω m² in the ab plane and 15.3 along c, with a harmonic mean of 15.7."]}, "run_times": {"this_property": ["r²SCAN single point with band energies, 4 runs (6 atoms, 8×8×8 k-mesh): from 11 s (bands at 85 k-points) to 23 s (bands at 320 k-points) on 4 vCPUs (AMD EPYC), summing to 74 s.", "r²SCAN single point with band energies (6 atoms, 8×8×8 k-mesh, bands at 580 k-points): 9 s on 16 vCPUs (AMD EPYC).", "BoltzTraP2, band interpolation and Boltzmann transport, 3 runs (6 atoms, 5 bands): from 3 s (85 irreducible k-points) to 7 s (580 irreducible k-points) on 4 vCPUs (Intel Xeon), summing to 16 s.", "Together these used 8.4 vCPU-minutes."]}}